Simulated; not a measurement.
{"formula": "MgGe2O5", "space_group": "P-1", "property": "infrared spectrum", "method": {"name": "r²SCAN, from the harmonic vibrations at Γ and the Born charges", "program": "dft", "known_error": "In our tests of r²SCAN on 200 measured infrared and Raman lines of 41 crystals, half of the frequencies were within 1.6% and nine in ten within 7%, soft ones worst, but no intensity was compared with a measurement."}, "notes": ["By symmetry, the optical modes are 21Ag, seen in Raman spectra alone; and 24Au, seen in infrared spectra alone.", "The lines are at their harmonic, transverse frequencies. Stability away from Γ wasn't calculated. Intensities are areas, averaged over directions and for a mole of the formula as it's written. A relative one has the largest as 100, and is null where symmetry forbids the line. Only the main shares of the kinetic energy are given. A line with no motion named may still stretch bonds.", "The remaining notes are on the crystal's structure and ground state.", "The gap in r²SCAN is typically 20 to 30% too narrow, by our tests."], "caution": "Some of these results are doubtful; see the notes after them.", "structure": {"cell": {"a": 5.081, "b": 5.491, "c": 6.727, "alpha": 105.87, "beta": 97.64, "gamma": 111.55}, "sites": [["Mg", "2i", 0.3628, 0.7321, 0.2604], ["Ge", "1a", 0, 0, 0], ["Ge", "1b", 0, 0, 0.5], ["Ge", "2i", 0.3083, 0.678, 0.7593], ["O", "2i", 0.0087, 0.356, 0.1507], ["O", "2i", 0.1215, 0.9542, 0.2504], ["O", "2i", 0.2847, 0.8559, 0.5776], ["O", "2i", 0.3122, 0.359, 0.6218], ["O", "2i", 0.408, 0.1965, 0.0045]], "relaxed_in": "r²SCAN", "starting_structure": "a guess, made by putting other elements into another crystal's structure, and relaxing or resizing it with learned potentials"}, "values": {"infrared_active_lines": 24, "strongest_line_cm-1": 451, "its_intensity_km_per_mol": 646, "total_intensity_km_per_mol": 5609, "highest_polar_longitudinal_frequency_cm-1": 873, "lines": [{"frequency_cm-1": 146, "symmetry": "Ag", "relative_intensity": null, "raman_active": true, "kinetic_energy": "Ge 49%, Mg 26%, O 25%"}, {"frequency_cm-1": 160, "symmetry": "Au", "relative_intensity": 19, "raman_active": false, "kinetic_energy": "Ge 59%, O 30%"}, {"frequency_cm-1": 167, "symmetry": "Au", "relative_intensity": 20, "raman_active": false, "kinetic_energy": "Mg 54%, Ge 36%"}, {"frequency_cm-1": 170, "symmetry": "Ag", "relative_intensity": null, "raman_active": true, "kinetic_energy": "O 45%, Ge 37%, Mg 18%"}, {"frequency_cm-1": 174, "symmetry": "Ag", "relative_intensity": null, "raman_active": true, "kinetic_energy": "O 42%, Ge 38%, Mg 20%"}, {"frequency_cm-1": 198, "symmetry": "Au", "relative_intensity": 4, "raman_active": false, "kinetic_energy": "Ge 67%, O 22%"}, {"frequency_cm-1": 198, "symmetry": "Ag", "relative_intensity": null, "raman_active": true, "kinetic_energy": "Ge 43%, Mg 39%, O 18%"}, {"frequency_cm-1": 228, "symmetry": "Au", "relative_intensity": 18, "raman_active": false, "kinetic_energy": "Ge 46%, Mg 28%, O 26%"}, {"frequency_cm-1": 244, "symmetry": "Au", "relative_intensity": 16, "raman_active": false, "kinetic_energy": "Ge 53%, O 42%"}, {"frequency_cm-1": 261, "symmetry": "Au", "relative_intensity": 19, "raman_active": false, "kinetic_energy": "O 62%, Ge 32%"}, {"frequency_cm-1": 286, "symmetry": "Au", "relative_intensity": 28, "raman_active": false, "kinetic_energy": "O 53%, Ge 42%"}, {"frequency_cm-1": 290, "symmetry": "Ag", "relative_intensity": null, "raman_active": true, "kinetic_energy": "O 56%, Ge 27%, Mg 17%"}, {"frequency_cm-1": 302, "symmetry": "Au", "relative_intensity": 17, "raman_active": false, "kinetic_energy": "O 64%, Ge 27%"}, {"frequency_cm-1": 313, "symmetry": "Ag", "relative_intensity": null, "raman_active": true, "kinetic_energy": "O 67%, Ge 19%"}, {"frequency_cm-1": 321, "symmetry": "Au", "relative_intensity": 20, "raman_active": false, "kinetic_energy": "Ge 62%, O 35%"}, {"frequency_cm-1": 325, "symmetry": "Ag", "relative_intensity": null, "raman_active": true, "kinetic_energy": "Mg 49%, O 46%"}, {"frequency_cm-1": 335, "symmetry": "Au", "relative_intensity": 65, "raman_active": false, "kinetic_energy": "Ge 48%, O 43%"}, {"frequency_cm-1": 336, "symmetry": "Ag", "relative_intensity": null, "raman_active": true, "kinetic_energy": "O 67%, Mg 21%"}, {"frequency_cm-1": 341, "symmetry": "Au", "relative_intensity": 43, "raman_active": false, "kinetic_energy": "O 44%, Ge 29%, Mg 27%"}, {"frequency_cm-1": 355, "symmetry": "Au", "relative_intensity": 24, "raman_active": false, "kinetic_energy": "Ge 59%, O 38%"}, {"frequency_cm-1": 375, "symmetry": "Ag", "relative_intensity": null, "raman_active": true, "kinetic_energy": "O 75%, Mg 21%"}, {"frequency_cm-1": 389, "symmetry": "Au", "relative_intensity": 48, "raman_active": false, "kinetic_energy": "O 62%, Mg 25%"}, {"frequency_cm-1": 394, "symmetry": "Ag", "relative_intensity": null, "raman_active": true, "kinetic_energy": "O 68%, Mg 31%"}, {"frequency_cm-1": 415, "symmetry": "Ag", "relative_intensity": null, "raman_active": true, "kinetic_energy": "O 90%"}, {"frequency_cm-1": 425, "symmetry": "Au", "relative_intensity": 26, "raman_active": false, "kinetic_energy": "Mg 46%, O 34%, Ge 20%"}, {"frequency_cm-1": 449, "symmetry": "Ag", "relative_intensity": null, "raman_active": true, "kinetic_energy": "O 79%"}, {"frequency_cm-1": 451, "symmetry": "Au", "relative_intensity": 100, "raman_active": false, "kinetic_energy": "O 64%, Ge 26%", "motion": "stretches Ge–O"}, {"frequency_cm-1": 491, "symmetry": "Au", "relative_intensity": 5, "raman_active": false, "kinetic_energy": "O 65%, Ge 30%"}, {"frequency_cm-1": 509, "symmetry": "Ag", "relative_intensity": null, "raman_active": true, "kinetic_energy": "O 83%"}, {"frequency_cm-1": 526, "symmetry": "Ag", "relative_intensity": null, "raman_active": true, "kinetic_energy": "O 93%"}, {"frequency_cm-1": 530, "symmetry": "Au", "relative_intensity": 47, "raman_active": false, "kinetic_energy": "O 87%", "motion": "stretches Ge–O"}, {"frequency_cm-1": 535, "symmetry": "Ag", "relative_intensity": null, "raman_active": true, "kinetic_energy": "O 94%", "motion": "stretches Ge–O"}, {"frequency_cm-1": 540, "symmetry": "Au", "relative_intensity": 44, "raman_active": false, "kinetic_energy": "O 81%"}, {"frequency_cm-1": 574, "symmetry": "Ag", "relative_intensity": null, "raman_active": true, "kinetic_energy": "O 94%"}, {"frequency_cm-1": 603, "symmetry": "Au", "relative_intensity": 48, "raman_active": false, "kinetic_energy": "O 89%", "motion": "stretches Ge–O"}, {"frequency_cm-1": 665, "symmetry": "Ag", "relative_intensity": null, "raman_active": true, "kinetic_energy": "O 91%", "motion": "stretches Ge–O"}, {"frequency_cm-1": 683, "symmetry": "Au", "relative_intensity": 97, "raman_active": false, "kinetic_energy": "O 89%", "motion": "stretches Ge–O"}, {"frequency_cm-1": 690, "symmetry": "Ag", "relative_intensity": null, "raman_active": true, "kinetic_energy": "O 89%", "motion": "stretches Ge–O"}, {"frequency_cm-1": 715, "symmetry": "Au", "relative_intensity": 78, "raman_active": false, "kinetic_energy": "O 87%", "motion": "stretches Ge–O"}, {"frequency_cm-1": 748, "symmetry": "Ag", "relative_intensity": null, "raman_active": true, "kinetic_energy": "O 88%", "motion": "stretches Ge–O"}, {"frequency_cm-1": 757, "symmetry": "Au", "relative_intensity": 63, "raman_active": false, "kinetic_energy": "O 90%", "motion": "stretches Ge–O"}, {"frequency_cm-1": 778, "symmetry": "Au", "relative_intensity": 2, "raman_active": false, "kinetic_energy": "O 93%", "motion": "stretches Ge–O"}, {"frequency_cm-1": 787, "symmetry": "Ag", "relative_intensity": null, "raman_active": true, "kinetic_energy": "O 97%", "motion": "stretches Ge–O"}, {"frequency_cm-1": 820, "symmetry": "Au", "relative_intensity": 19, "raman_active": false, "kinetic_energy": "O 96%", "motion": "stretches Ge–O"}, {"frequency_cm-1": 858, "symmetry": "Ag", "relative_intensity": null, "raman_active": true, "kinetic_energy": "O 94%", "motion": "stretches Ge–O"}]}, "ground_state": {"method": "r²SCAN", "program": "dft", "energy_above_hull_meV_per_atom": 33, "magnetic_order": "none"}, "notes_on_the_results": {"notes": ["The second strongest line, at 683 cm⁻¹, is 97% as strong as the strongest, so a small error could make them change places.", "The Born charges, as means over directions and each element's atoms, are 2.23 for Mg, 3.81 for Ge and −1.97 for O.", "The remaining notes are on the crystal's structure and ground state.", "Learned potentials relaxed some other structures of this formula and put them higher, and DFT didn't calculate them, so one may still be lower."]}, "run_times": {"this_property": ["r²SCAN DFPT Γ-point phonons, permittivity and Born charges with their ground state (16 atoms, 60 k-points, 60-point k-mesh for the density and further k-points of its own for the field's response): 37 s on 16 vCPUs (AMD EPYC)."]}}